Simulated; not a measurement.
{"series": "Selective deposition: MoOF₄ [tetrafluorooxomolybdenum] on a layer of each inhibitor on amorphous Al₂O₃ with 7.2 OH per nm²", "what_changes": "the inhibitor", "about": "These values are gathered from the members' own records, and the series may have further members that aren't given here. A pair of members is compared in the methods that have both. The methods disagree on it if two put it in opposite orders, each by more than any stated margin, and it's otherwise too close to tell if one is within that margin. Signs are counted likewise. A percentage is null where the mean size is within the margin. Agreement between methods doesn't show that they're right.", "quantities": [{"quantity": "the whole precursor's adsorption energy on the full layer, in eV", "methods_and_checks": ["Plane-wave PAW DFT on slabs in the DFT code. Learned potentials proposed the structures, r²SCAN+rVV10 converged them, and any other method is a single point on those. Energies have no zero-point terms. Each member has the fastest of its searched reactions, by transition-state theory at 250 °C and 10 Pa, so the sort can change along the series. A product can fall back until its by-product leaves, or until a further step uses it up, which is assumed to take a second. An H atom that splits off an arriving molecule on a metal is assumed not to return. The layer is one packing in a small periodic cell, on an ideal slab, and a missing molecule repeats in every cell. A real layer has a range of gaps, and boundaries and dirt, and can spread aside to make room. A co-reactant can also change it, as by hydrolysing a silane's remaining ligands. So these numbers don't say whether a real film grows. No barrier in a layer has been checked against a measurement. Forty cases on layers were searched again, from another seed and with twice the effort. In r²SCAN+rVV10, 76 bound states moved by 0.06 eV on average (5% of the binding), and three were lower by 0.2 to 0.9 eV. 126 reactions' tops moved by 0.15 eV (13% of their mean distance from the gas's level): 12 were lower by 0.2 to 1.3 eV, and 14 higher by 0.2 to 1.0. So the fastest rate at 250 °C moved over a hundredfold on 17 of 75 faces. Both searches share their potentials and their rules for sites, and can miss the same path. These are calculated steps on ideal slabs, and no forecast of whether or where a film grows, even where the methods agree. A rule that we built on such steps called 22 of 50 published cases of selective deposition rightly (44%), where always saying “no selectivity” gets 25."], "members": [{"member": "AcOH [acetic acid]", "r²SCAN+rVV10": -1.2, "rev-vdW-DF2": -0.98, "optB88-vdW": -1.14, "HSE06-D3(BJ)": -1.13}, {"member": "Hacac [acetylacetone (enol)]", "r²SCAN+rVV10": -0.69, "rev-vdW-DF2": -0.54, "optB88-vdW": -0.74, "HSE06-D3(BJ)": -0.62}, {"member": "SiMe₂(NMe₂)₂ [bis(dimethylamino)dimethylsilane]", "r²SCAN+rVV10": -1.44, "rev-vdW-DF2": -1.07, "optB88-vdW": -1.34, "HSE06-D3(BJ)": -1.38}, {"member": "SiMe₃(NMe₂) [(dimethylamino)trimethylsilane]", "r²SCAN+rVV10": -0.81, "rev-vdW-DF2": -0.44, "optB88-vdW": -0.73, "HSE06-D3(BJ)": -0.72}]}, {"quantity": "the whole precursor's adsorption energy on the layer with one molecule missing, in eV", "methods_and_checks": ["Plane-wave PAW DFT on slabs in the DFT code. Learned potentials proposed the structures, r²SCAN+rVV10 converged them, and any other method is a single point on those. Energies have no zero-point terms. Each member has the fastest of its searched reactions, by transition-state theory at 250 °C and 10 Pa, so the sort can change along the series. A product can fall back until its by-product leaves, or until a further step uses it up, which is assumed to take a second. An H atom that splits off an arriving molecule on a metal is assumed not to return. The layer is one packing in a small periodic cell, on an ideal slab, and a missing molecule repeats in every cell. A real layer has a range of gaps, and boundaries and dirt, and can spread aside to make room. A co-reactant can also change it, as by hydrolysing a silane's remaining ligands. So these numbers don't say whether a real film grows. No barrier in a layer has been checked against a measurement. Forty cases on layers were searched again, from another seed and with twice the effort. In r²SCAN+rVV10, 76 bound states moved by 0.06 eV on average (5% of the binding), and three were lower by 0.2 to 0.9 eV. 126 reactions' tops moved by 0.15 eV (13% of their mean distance from the gas's level): 12 were lower by 0.2 to 1.3 eV, and 14 higher by 0.2 to 1.0. So the fastest rate at 250 °C moved over a hundredfold on 17 of 75 faces. Both searches share their potentials and their rules for sites, and can miss the same path. These are calculated steps on ideal slabs, and no forecast of whether or where a film grows, even where the methods agree. A rule that we built on such steps called 22 of 50 published cases of selective deposition rightly (44%), where always saying “no selectivity” gets 25."], "members": [{"member": "AcOH [acetic acid]", "note": "The full layer's own pose binds less well without the missing molecule.", "r²SCAN+rVV10": -1.04, "rev-vdW-DF2": -0.86, "optB88-vdW": -1.03, "HSE06-D3(BJ)": -1.04}, {"member": "Hacac [acetylacetone (enol)]", "r²SCAN+rVV10": -1.29, "rev-vdW-DF2": -0.98, "optB88-vdW": -1.23, "HSE06-D3(BJ)": -1.16}, {"member": "SiMe₂(NMe₂)₂ [bis(dimethylamino)dimethylsilane]", "r²SCAN+rVV10": -1.57, "rev-vdW-DF2": -1.33, "optB88-vdW": -1.48, "HSE06-D3(BJ)": -1.58}, {"member": "SiMe₃(NMe₂) [(dimethylamino)trimethylsilane]", "r²SCAN+rVV10": -1.48, "rev-vdW-DF2": -1.22, "optB88-vdW": -1.47, "HSE06-D3(BJ)": -1.47}]}, {"quantity": "the energy of the fastest reaction's top on the layer with one molecule missing, from the reactants, in eV"}, {"quantity": "the energy of the fastest reaction's top on the full layer, from the reactants, in eV"}]}